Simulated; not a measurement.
{"solid": "NiZn", "about": "A crystal that was tested as a rival to conductors in their atomic layer deposition. It may be unstable, or no solid at these temperatures. It was relaxed from 2 structures of databases, of which the lowest goes on, with no shaking. No other forms were searched, so this needn't be the lowest or the usual one.", "method": "Plane-wave PAW DFT, with no Hubbard U or spin–orbit coupling. rev-vdW-DF2 made the structures, and the other functionals are single points on those. Each energy had a search for lower electronic states, and is extrapolated to no smearing. optB88-vdW is close kin to rev-vdW-DF2, so their agreement shows little, and RPBE has no dispersion, which leaves layered and molecular crystals strained or unbound. Every functional's thermal terms come from rev-vdW-DF2's harmonic phonons (by phonopy), at a fixed volume, with no electronic, magnetic or configurational entropy. Melting, sublimation and other changes of phase are ignored.", "lab_check": "This sort of solid hasn't been checked against measurements here.", "formation_in_eV_an_atom": {"from": "solid Ni and solid Zn", "static_energy": {"rev-vdW-DF2": -0.26, "r²SCAN+rVV10": -0.254, "optB88-vdW": -0.255, "RPBE": -0.234}, "agreement_on_that": "The methods agree on the sign, and range over 0.03 eV an atom, or 10% of their mean.", "enthalpy_at_298_K": {"rev-vdW-DF2": -0.26, "r²SCAN+rVV10": -0.254, "optB88-vdW": -0.255, "RPBE": -0.234}, "free_energy_at_200_°C": {"rev-vdW-DF2": -0.243, "r²SCAN+rVV10": -0.237, "optB88-vdW": -0.238, "RPBE": -0.216}, "free_energy_at_300_°C": {"rev-vdW-DF2": -0.239, "r²SCAN+rVV10": -0.233, "optB88-vdW": -0.234, "RPBE": -0.213}, "free_energy_at_400_°C": {"rev-vdW-DF2": -0.235, "r²SCAN+rVV10": -0.229, "optB88-vdW": -0.23, "RPBE": -0.209}}, "in_rev-vdW-DF2": {"space_group": "P4/mmm (123)", "volume_in_Å³_an_atom": 11.86, "shortest_distances_in_Å": {"Ni–Ni": 2.693, "Ni–Zn": 2.51, "Zn–Zn": 2.693}, "structure": {"cell": {"a_Å": 2.693, "b_Å": 2.693, "c_Å": 3.272, "alpha": 90.0, "beta": 90.0, "gamma": 90.0}, "fractional_positions": "Zn 0.5000 0.5000 0.5000; Ni 0.0000 0.0000 0.0000"}, "other_forms": [{"space_group": "Pm-3m (221)", "higher_by_eV_an_atom": 0.016}], "phonons": {"atoms_in_the_supercell": 40, "highest_in_cm⁻¹_with_no_LO–TO_splitting": 266, "zero_point_energy_in_eV_an_atom": 0.032, "entropy_at_298_K_in_J/K_a_mole_of_formula_units": 63.2}}, "run_times": ["rev-vdW-DF2 relaxation of a crystal, 2 runs (2 atoms): 5 to 6 s each on 16 vCPUs (AMD EPYC).", "rev-vdW-DF2 single point, with a search for lower electronic states, 2 runs (2 atoms): 7 to 9 s each on 16 vCPUs (AMD EPYC).", "r²SCAN+rVV10 single point, with a search for lower electronic states (2 atoms): 9 s on 16 vCPUs (AMD EPYC).", "optB88-vdW single point, with a search for lower electronic states (2 atoms): 7 s on 16 vCPUs (AMD EPYC).", "RPBE single point, with a search for lower electronic states (2 atoms): 9 s on 16 vCPUs (AMD EPYC).", "rev-vdW-DF2 forces for phonopy's finite displacements, in the DFT code (40 atoms): 42 s on 16 vCPUs (AMD EPYC)."]}